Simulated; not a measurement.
{"formula": "HfNi6Ga", "space_group": "P4/mmm", "property": "orbital make-up of the electronic states", "method": {"name": "r²SCAN, with Löwdin's projections of the states", "program": "our DFT code", "known_error": "In our tests on 61 crystals, our DFT code and VASP agreed within 0.05 eV on a centre and 1 point on a share nine times in ten, but another choice of orbitals often changes a share by 10 to 60% of itself, and typically moves a centre by 0.1 eV, or by 0.3 for an early metal's d and 0.7 for a metal's p."}, "notes": ["Our DFT code projects the states on free atoms' orbitals, made orthogonal by Löwdin's method, and our own script averages over energy, so counts and shares are approximate.", "A shell's centre is the mean energy of the middle 80% of its filled states, over all its element's atoms, and its marks are the means around their 10% and 90% points. Its count includes its share of the bonds, so a formally empty shell has one too.", "Energies are from the Fermi level, and states are counted down to −12 eV, or −17 for Hf 5d, Ga 4s and Ga 4p. A shell may have gaps between its marks, so its centre is a mean and needn't be a level. Weight in a distant band can pull a mark far out, and the centre too.", "Densities of states are of both spins, and are converged to about 5%, except beside narrow peaks and in dips. Those at the Fermi level are averaged over about 0.1 eV, so beside a steep edge they take in its tail.", "The rest of the states lies in shells that aren't named, such as most elements' outer s, or in no orbital, as between the atoms. Most metals' empty p shells aren't projected on, so their neighbours' counts and shares take in part of that weight.", "These states are calculated without spin–orbit coupling, which would split Hf 5d."], "caution": "The crystal's structure or ground state is in some doubt; see the notes after the results.", "structure": {"cell": {"a": 3.653, "c": 7.083}, "sites": [["Hf", "1a", 0, 0, 0], ["Ni", "1c", 0.5, 0.5, 0], ["Ni", "1d", 0.5, 0.5, 0.5], ["Ni", "4i", 0, 0.5, 0.2634], ["Ga", "1b", 0, 0, 0.5]], "relaxed_in": "r²SCAN", "starting_structure": "a guess, made by putting other elements into another crystal's structure, and relaxing or resizing it with learned potentials"}, "values": {"filled_shells": {"Hf 5d": {"electrons_per_atom": 3.3, "centre_eV": -3.17, "lower_mark_eV": -5.0, "upper_mark_eV": -1.2}, "Ni 3d": {"electrons_per_atom": 8.9, "centre_eV": -1.93, "lower_mark_eV": -3.6, "upper_mark_eV": -0.6}, "Ga 4s": {"electrons_per_atom": 1.3, "centre_eV": -7.52, "lower_mark_eV": -9.8, "upper_mark_eV": -2.3}, "Ga 4p": {"electrons_per_atom": 2.5, "centre_eV": -4.34, "lower_mark_eV": -7.0, "upper_mark_eV": -1.8}}, "states_at_the_fermi_level_per_eV_per_atom": 0.55, "mean_states_per_eV_per_atom_in_ranges_from_the_fermi_level": {"−1.5 to 0 eV": 1.9, "−0.3 to 0 eV": 0.77, "0 to 0.3 eV": 0.36, "0 to 1.5 eV": 0.46}, "shares_at_the_fermi_level_percent": {"Ni 3d": 89, "Hf 5d": 3, "Ga 4p": 2, "the rest": 6}, "states_at_the_fermi_level_per_eV_per_atom_of_its_element": {"Hf 5d": 0.11, "Ni 3d": 0.65, "Ga 4s": 0.014, "Ga 4p": 0.091}}, "ground_state": {"method": "r²SCAN", "program": "our DFT code", "energy_above_hull_meV_per_atom": 5, "magnetic_order": "ferromagnetic"}, "notes_on_the_results": {"notes": ["Within 1.5 eV of the Fermi level the density of states, per eV and atom and averaged over about 0.1 eV, is highest (2.97) at −1.40 eV. Within 1.5 eV of the Fermi level it is lowest (0.19) at +0.55 eV.", "The remaining notes are on the crystal's structure and ground state.", "DFT often gives a metal weak moments that the real one lacks, so this one's may not be real."]}, "run_times": {"this_property": ["Our DFT code, r²SCAN single point with density of states (8 atoms, 500 k-points, 3,240-point k-mesh for the density of states, spin-polarised): 46 s on 16 vCPUs (AMD EPYC)."]}}